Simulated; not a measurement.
{"property": "nucleation of a metal on a surface: a small cluster, flat against heaped", "metal": "Mo", "atoms": 6, "substrate": "bare cubic TaN(100), distorted", "series": ["Mo clusters on bare cubic TaN(100), distorted, by the number of atoms", "Clusters of 6 atoms on bare cubic TaN(100), distorted, by the metal", "Clusters of 6 Mo atoms, by the substrate"], "slab": "The slab was cut from the bulk crystal, with 3 atomic layers. The lowest is held at the bulk's places. Its cell has 96 atoms. Real cubic TaN has vacancies. This perfect, thin slab distorts, which in r²SCAN+rVV10 lifts one top N in four and lowers the energy by about 0.17 eV for each top Ta. That pattern is this cell's, not a measured one, and another functional or an adsorbate can change it. ", "method": "Plane-wave PAW DFT, with a dipole correction, a 3×3 k-mesh and 0.15 eV of Gaussian smearing, from which the energies are extrapolated to none. PBEsol (cutoff 510 eV) chose the structures. r²SCAN+rVV10 (510 eV) and RPBE (510 eV) relaxed those again wherever they give a value, with no wider search. All are on r²SCAN+rVV10's lattice. In the DFT code each final energy had a search for lower electronic states with collinear spins, which doesn't try every magnetic order. There is no spin–orbit, zero-point or thermal term, and no vibrations were calculated. The free atom is in each method's lowest state, which needn't be the real atom's.", "search": "The learned potentials PET-MAD-S v1.6.0 and PET-OMat-S v1.0.0 (with D3) and a third one relaxed 550 random, grown and altered starts, and any that split or came within 4.3 Å of its periodic image was dropped. PBEsol at 450 eV on a 2×2 k-mesh shifted off Γ began to relax 27 of their low structures, and went on with 9, of which 4 had the full settings. A potential also chose some of the relaxations' steps, but every structure here ends on DFT's own forces (at most 0.06 eV/Å, or 0.08 in the other relaxed methods).", "definitions": "A cluster is heaped if an atom sits on top of others, or stands over 1.2 Å above one and clearly further from the slab, so an upright one counts. Any other is called flat, and can be tilted, puckered or even three-dimensional. Either may be a saddle. One under which a bond of the slab has parted counts apart, as reacted. Reactions, alloying and defects weren't searched for. But for their difference, the energies are of the lower of flat and heaped, and a positive binding is a gain.", "known_errors": "This method missed our own marks against measurements. In r²SCAN+rVV10, dimers' binding on metals had a median error of 47% (0.09 eV; always guessing the measured median gives 34%), too strong in 6 of 14, with the right sign in 10 of 11 changes over 0.1 eV. Lone atoms' binding, nearly all on metals, had a median error of 26% (0.53 eV; always guessing the measured median gives 15%), too strong in 21 of 26, with the right sign in 48 of 62 changes over 0.1 eV. Whether the flat cluster of six is the lower gave the observed wetting in 50 of 59 pairs, and wrongly said 'wets' in 9 and 'does not wet' in 0, while guessing that metals alone are wetted gets 50. No nitride, silica or passivated face was among these. A search of twice the effort from another seed, on 25 random pairs of this sort, ended over 0.1 eV lower for 8 of 129 structures and as much higher for 1 (by at most 1.2 eV, or 11% of that one's binding against free atoms). It found 6 forms that the first hadn't, and missed 3. With a denser mesh (and a metal one layer thicker) or a wider sheet, the binding per atom of 12 clusters of four against free atoms moved by at most 0.09 eV (2%). Heaped less flat moved by at most 0.11 eV (10% of its mean size), but for one case whose new search missed the lowest heap, by 2.0 eV.", "doubts": ["Some of these results are doubtful; see the notes after them."], "energies_eV": {"heaped less flat, for the whole cluster (positive if flat is lower)": {"PBEsol": 0.39}, "binding per atom, against lone adatoms": {"PBEsol": 1.64}, "binding of the last atom, against a lone adatom": {"PBEsol": 1.99}, "energy per atom over the bulk metal": {"PBEsol": 1.59}, "binding per atom, against free atoms": {"PBEsol": 5.53}, "binding against two clusters, of 4 and 2 atoms": {"PBEsol": 1.91}, "binding against two clusters, of 3 and 3 atoms": {"PBEsol": 2.84}}, "changes_of_form": ["In r²SCAN+rVV10 the flat cluster pulled atoms of this thin slab's middle layer off the held one, so its energy there isn't used.", "In RPBE the flat cluster pulled atoms of this thin slab's middle layer off the held one, so its energy there isn't used."], "reacted_over_the_lowest_intact_in_PBEsol_eV": -0.58, "structures_in_PBEsol": {"surface_cell_ang": [[12.41, 0.0], [0.0, 12.41]], "flat": {"shape": "planar", "raised_atoms": 0, "distances_between_neighbours_ang": [2.41, 2.41, 2.42, 2.77, 2.78, 2.78, 2.79], "each_atom's_nearest_in_the_slab_ang": ["N 2.01", "N 2.03", "N 2.01", "N 2.03", "N 2.03", "N 2.03"], "heights_over_the_clean_slab's_highest_atom_but_H_ang": [1.58, 1.62, 1.58, 1.62, 1.62, 1.62], "largest_move_of_a_slab_atom_but_H_ang": 0.4, "bader_charge_e": 0.55, "atoms'_Hirshfeld_moments_muB": [0.0, 0.0, 0.0, 0.0, 0.0, 0.0], "moment_of_the_cell_muB": 0.0, "work_function_eV": 3.88, "binding_within_the_cluster_lifted_off_and_frozen_eV": 15.08, "binding_of_that_frozen_cluster_to_the_slab_eV": 18.12, "distance_to_its_periodic_image_ang": 6.8, "atoms_from_its_middle_ang": ["Mo 1.21 0.00 -0.03", "Mo -1.21 -2.78 0.01", "Mo -1.20 0.00 -0.02", "Mo -1.21 2.78 0.01", "Mo 1.20 2.78 0.01", "Mo 1.20 -2.77 0.01"], "nearest_slab_atoms_ang": ["N 1.57 0.00 -2.00", "N -1.58 0.00 -2.00", "N 1.58 -3.08 -1.95", "N 1.58 3.08 -1.96", "N -1.58 3.10 -1.96", "N -1.58 -3.10 -1.96", "Ta -0.01 1.53 -2.00", "Ta -0.01 -1.53 -2.00", "Ta 0.01 4.71 -1.72", "Ta 0.01 -4.71 -1.73", "Ta -3.22 1.50 -1.92", "Ta -3.22 -1.50 -1.92", "Ta 3.23 -1.49 -1.92", "Ta 3.23 1.49 -1.92", "Ta 3.12 4.73 -1.96", "Ta 3.12 -4.73 -1.96", "Ta -3.16 -4.73 -1.96", "Ta -3.16 4.73 -1.96"]}, "heaped": {"shape": "three-dimensional", "raised_atoms": 1, "distances_between_neighbours_ang": [2.41, 2.47, 2.47, 2.53, 2.59, 2.59, 2.68, 2.7, 2.82], "each_atom's_nearest_in_the_slab_ang": ["N 2.02", "N 2.06", "Ta 3.55", "N 2.06", "N 2.04", "N 2.02"], "heights_over_the_clean_slab's_highest_atom_but_H_ang": [1.59, 1.68, 3.21, 1.68, 1.64, 1.6], "largest_move_of_a_slab_atom_but_H_ang": 0.43, "bader_charge_e": 0.48, "atoms'_Hirshfeld_moments_muB": [0.0, 0.0, 0.0, 0.0, 0.0, 0.0], "moment_of_the_cell_muB": 0.0, "work_function_eV": 3.73, "binding_within_the_cluster_lifted_off_and_frozen_eV": 16.44, "binding_of_that_frozen_cluster_to_the_slab_eV": 16.38, "distance_to_its_periodic_image_ang": 7.0, "atoms_from_its_middle_ang": ["Mo -0.79 -1.04 -0.31", "Mo 2.09 1.54 -0.22", "Mo 0.67 0.22 1.31", "Mo 2.02 -1.04 -0.22", "Mo -0.61 1.63 -0.26", "Mo -3.37 -1.30 -0.30"], "nearest_slab_atoms_ang": ["N -0.79 -1.23 -2.32", "N -3.92 -1.25 -2.25", "N -0.81 1.84 -2.28", "N 2.35 1.88 -2.23", "N 2.31 -1.28 -2.25", "Ta -2.33 -2.88 -2.06", "Ta -2.50 0.45 -2.08", "Ta 0.77 0.31 -2.23", "Ta 0.70 3.47 -2.12", "Ta 3.99 0.26 -2.16", "Ta 0.71 -2.92 -2.18", "Ta -2.31 3.47 -2.22", "Ta 3.95 -2.78 -2.22", "Ta -5.50 -2.85 -2.25", "Ta 3.92 3.49 -2.24", "Ta -5.51 0.35 -2.28"]}, "reacted": {"shape": "planar", "distances_between_neighbours_ang": [2.42, 2.46, 2.52, 2.53, 2.53, 2.64, 2.73, 3.28, 3.34], "each_atom's_nearest_in_the_slab_ang": ["N 2.02", "N 2.04", "N 2.03", "N 1.94", "N 2.01", "N 1.96"], "heights_over_the_clean_slab's_highest_atom_but_H_ang": [1.64, 1.61, 1.64, 1.73, 1.6, 1.85], "slab_bonds_parted": {"N–Ta": 5}, "largest_move_of_a_slab_atom_but_H_ang": 1.6, "bader_charge_e": 0.69, "atoms'_Hirshfeld_moments_muB": [0.0, 0.0, 0.0, 0.0, 0.0, 0.0], "moment_of_the_cell_muB": 0.0, "work_function_eV": 4.0, "distance_to_its_periodic_image_ang": 7.1, "atoms_from_its_middle_ang": ["Mo 1.32 -2.64 -0.04", "Mo 1.03 -0.02 -0.07", "Mo 1.34 2.69 -0.04", "Mo -1.20 -2.51 0.05", "Mo -1.43 0.00 -0.08", "Mo -1.06 2.49 0.17"], "nearest_slab_atoms_ang": ["N -2.85 -3.32 -0.57", "N -2.31 3.69 -0.73", "N -1.85 0.05 -2.04", "N 1.39 -3.06 -2.01", "N 1.34 3.17 -2.01", "N 1.44 0.00 -2.07", "Ta -0.20 -1.55 -2.09", "Ta -0.13 1.54 -2.10", "Ta 3.03 1.58 -1.97", "Ta 3.05 -1.49 -1.95", "Ta -0.50 4.48 -1.79", "Ta -3.26 -1.69 -1.79", "Ta -3.13 1.88 -1.82", "Ta -0.20 -4.67 -2.04", "Ta 2.94 -4.63 -2.03", "Ta 2.90 4.76 -2.04"]}}, "lone_adatom": {"binding_against_the_free_atom_eV": {"PBEsol": 3.9, "r²SCAN+rVV10": 2.83, "RPBE": 2.61}, "in_PBEsol": {"each_atom's_nearest_in_the_slab_ang": ["N 1.95"], "heights_over_the_clean_slab's_highest_atom_but_H_ang": [1.45], "largest_move_of_a_slab_atom_but_H_ang": 0.28, "bader_charge_e": -0.07, "atoms'_Hirshfeld_moments_muB": [0.0], "moment_of_the_cell_muB": 0.0, "work_function_eV": 3.32}}, "free_atom's_unpaired_electrons": {"PBEsol": 6.0, "r²SCAN+rVV10": 6.0, "RPBE": 6.0}, "bulk_metal_cohesive_energy_eV": {"PBEsol": 7.12, "r²SCAN+rVV10": 5.99, "RPBE": 5.65}, "clean_slab_in_PBEsol": {"work_function_eV": 3.39}, "other_runs": "Those of the lone adatom, the clean slab and the other references are in this pair's record of two atoms, and each smaller cluster's in its own.", "notes_on_the_results": {"doubts": ["With 1, 2, 3, 4, 5 and 6 Mo a reacted structure lies lower in PBEsol, so the intact ones that the energies use are only metastable.", "The program questioned the state or energy of the flat cluster of 5 in r²SCAN+rVV10 (unconfirmed_state) and the heaped cluster in r²SCAN+rVV10 (unconfirmed_state).", "The clean slab is magnetic in r²SCAN+rVV10, which may be an artefact, and the energies there include whatever of that magnetism the metal quenches."]}, "run_times": ["relaxations with a learned potential, and not DFT, 5 runs (102 atoms): 2 to 28 s each on one shared H100.", "search for a cluster's structures on the learned potential PET-MAD-S v1.6.0 (102 atoms): 462 s on 8 vCPUs (Intel Xeon).", "search for a cluster's structures on the learned potential PET-OMat-S v1.0.0 (102 atoms): 1,138 s on 8 vCPUs (AMD EPYC).", "PBEsol points of a first look at a cluster, in the DFT code, 9 runs (102 atoms): 242 to 312 s each on 16 vCPUs (AMD EPYC).", "PBEsol points of a first look at a cluster (first steps chosen on PET-MAD-S v1.6.0, corrected to them), in the DFT code, 10 runs (102 atoms): 263 to 915 s each on 16 vCPUs (AMD EPYC, Intel Xeon).", "PBEsol points of a first look at a cluster (first steps chosen on PET-OMat-S v1.0.0, corrected to them), in the DFT code, 8 runs (102 atoms): 246 to 752 s each on 16 vCPUs (AMD EPYC, Intel Xeon).", "PBEsol points that relax a cluster, in the DFT code, 2 runs (102 atoms): 152 to 472 s each on 8 vCPUs (AMD EPYC).", "PBEsol points that relax a cluster (first steps chosen on PET-OMat-S v1.0.0, corrected to them), in the DFT code, 3 runs (102 atoms): 89 to 1,534 s each on 8 vCPUs (AMD EPYC, Intel Xeon).", "PBEsol points that relax a cluster (first steps chosen on PET-MAD-S v1.6.0, corrected to them), in the DFT code, 4 runs (102 atoms): 492 to 1,109 s each on 8 vCPUs (AMD EPYC, Intel Xeon).", "PBEsol points that relax a cluster, with the search for lower states, in the DFT code, 2 runs (102 atoms): 638 to 913 s each on 32 vCPUs (AMD EPYC).", "PBEsol points that relax a cluster, with the search for lower states (first steps chosen on PET-OMat-S v1.0.0, corrected to them), in the DFT code (102 atoms): 728 s on 32 vCPUs (AMD EPYC).", "PBEsol points that relax a cluster, with the search for lower states (first steps chosen on PET-MAD-S v1.6.0, corrected to them), in the DFT code (102 atoms): 877 s on 32 vCPUs (AMD EPYC).", "r²SCAN+rVV10 points that relax a cluster, with the search for lower states, in the DFT code, 2 runs (102 atoms): 6,037 to 6,286 s each on 32 vCPUs (AMD EPYC).", "RPBE points that relax a cluster, with the search for lower states, in the DFT code (102 atoms): 4,088 s on 32 vCPUs (AMD EPYC).", "PBEsol single points of a cluster lifted off its slab, with the search for lower states, in the DFT code, 2 runs (6 atoms): 93 to 229 s each on 8 vCPUs (AMD EPYC, Intel Xeon).", "r²SCAN+rVV10 points that relax a cluster, with the search for lower states (first steps chosen on PET-OMat-S v1.0.0, corrected to them), in the DFT code (102 atoms): 6,820 s on 32 vCPUs (AMD EPYC).", "RPBE points that relax a cluster, with the search for lower states (first steps chosen on PET-OMat-S v1.0.0, corrected to them), in the DFT code (102 atoms): 1,550 s on 32 vCPUs (AMD EPYC)."]}